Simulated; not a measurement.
{"series": "Core-level shifts of the host's atoms around a guest on a site of O next to a vacancy of La in rhombohedral LaAlO₃", "what_changes": "the guest and the charge, and with them at times the shape or the kind of site", "about": "These values are gathered from the members' own records, and the series may have further members that aren't given here. A pair of members is compared in the methods that have both. The methods disagree on it if two put it in opposite orders, each by more than any stated margin, and it's otherwise too close to tell if one is within that margin. Signs are counted likewise. A percentage is null where the mean size is within the margin. Agreement between methods doesn't show that they're right.", "quantities": [{"quantity": "the Al 2p shift of the defect's own Al, or else of the one whose bonds it changes most, or if our count of bonds finds none, of the one within 5.5 Å that has the largest initial-state shift, against its own site in the perfect crystal (or, if it's on none, the mean of the sites), in eV", "methods_and_checks": ["Each is a ΔSCF shift in VASP, with a whole core hole, on r²SCAN's structure in a cell of 160 sites, and is positive for a higher binding energy. A small v is a vacancy. This method missed its lab check: r²SCAN's shifts of hosts' atoms were a mean 56% off those measured for the same bonds at surfaces, at interfaces and in films, mostly too large at charged defects and too small at neutral ones, and its shifts of guests were 89% off. That of Si–H in silicon had the wrong sign, and no metal's line was checked. In our tests on a few gas molecules, the frozen core of this PAW file for Al put two Al 2p shifts a mean 0.15 eV (12%) off all-electron ΔSCF's in PySCF."], "members": [{"member": "F_O–v_La(-2)", "note": "The Al is on or near a site of its own, 2.0 Å from the nearest part of the defect, and has 5 O at 1.86 to 1.91 Å and 1 F at 1.98 Å. Another Al's initial-state shift in r²SCAN is the other way, -0.23 eV against this one's +0.10.", "r²SCAN": 0.15, "HSE06": 0.15, "PBEsol": 0.13}, {"member": "N_O–v_La(+2)", "note": "The Al is on or near a site of its own, 2.1 Å from the nearest part of the defect, and has 5 O at 1.77 to 1.89 Å.", "r²SCAN": 0.3, "HSE06": 0.35, "PBEsol": 0.31}], "agreement": {"margin": 0.1, "all methods": {"on_each_member's_sign": {"agree": 2, "disagree": 0}, "on_each_pair's_order": {"agree": 1, "disagree": 0}}, "HSE06 against r²SCAN": {"on_each_member's_sign": {"agree": 2, "disagree": 0}, "on_each_pair's_order": {"agree": 1, "disagree": 0}, "mean_difference": 0.025, "mean_absolute_difference_as_percent_of_the_mean_size": 11.1, "mean_absolute_difference_in_changes_between_members_as_percent_of_their_mean_size": 33.3}, "PBEsol against r²SCAN": {"on_each_member's_sign": {"agree": 2, "disagree": 0}, "on_each_pair's_order": {"agree": 1, "disagree": 0}, "mean_difference": -0.005, "mean_absolute_difference_as_percent_of_the_mean_size": 6.7, "mean_absolute_difference_in_changes_between_members_as_percent_of_their_mean_size": 20.0}}}]}